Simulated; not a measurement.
{"formula": "Ba2GdBiO6", "space_group": "C2/m", "property": "orbital make-up of the electronic states", "method": {"name": "r²SCAN, with Löwdin's projections of the states", "program": "our DFT code", "known_error": "In our tests on 61 crystals, our DFT code and VASP agreed within 0.05 eV on a centre and 1 point on a share nine times in ten, but another choice of orbitals often changes a share by 10 to 60% of itself, and typically moves a centre by 0.1 eV, or by 0.3 for an early metal's d and 0.7 for a metal's p."}, "notes": ["Our DFT code projects the states on free atoms' orbitals, made orthogonal by Löwdin's method, and our own script averages over energy, so counts and shares are approximate.", "A shell's centre is the mean energy of the middle 80% of its filled states, over all its element's atoms, and its marks are the means around their 10% and 90% points. Its count includes its share of the bonds, so a formally empty shell has one too.", "What a shell has below the lowest energy that is counted, as in the 2s bands of N, O and F, is left out, so its count can be short.", "r²SCAN puts Gd's filled 4f states about 3 eV too high, and its empty ones too low.", "Energies are from the valence-band top, and states are counted down to −12 eV, or −17 for Ba 5p and Bi 6s. A shell may have gaps between its marks, so its centre is a mean and needn't be a level. Weight in a distant band can pull a mark far out, and the centre too.", "The shares of the highest filled and the lowest empty state are means over any states that are degenerate with them. Those within 0.3 eV can differ, since a flatter band nearby can outweigh that state.", "The rest of the states lies in shells that aren't named, such as most elements' outer s, or in no orbital, as between the atoms. Most metals' empty p shells aren't projected on, so their neighbours' counts and shares take in part of that weight.", "The empty d shell of Ba is projected on for the shares, and not for the counts.", "The d shells of Ba and Gd are wide enough to take in part of the neighbours' states, so their weight in the filled states can be too high.", "These states are calculated without spin–orbit coupling, which would split Ba 5p, Bi 6p and Gd 4f.", "The remaining notes are on the crystal's structure and ground state.", "The gap in r²SCAN is typically 20 to 30% too narrow, by our tests.", "r²SCAN can choose the wrong magnetic order, or give one to a crystal that really has none."], "caution": "The crystal's structure or ground state is in some doubt; see the notes after the results.", "values": {"filled_shells": {"Ba 5p": {"electrons_per_atom": 5.9, "centre_eV": -10.6, "lower_mark_eV": -10.8, "upper_mark_eV": -10.2}, "Gd 5d": {"electrons_per_atom": 1.4, "centre_eV": -2.15, "lower_mark_eV": -6.1, "upper_mark_eV": -1.1}, "Gd 4f": {"electrons_per_atom": 7.1, "centre_eV": -1.76, "lower_mark_eV": -2.0, "upper_mark_eV": -0.8}, "Bi 6s": {"electrons_per_atom": 1.0, "centre_eV": -8.16, "lower_mark_eV": -8.9, "upper_mark_eV": -8.0}, "Bi 6p": {"electrons_per_atom": 1.1, "centre_eV": -3.57, "lower_mark_eV": -3.9, "upper_mark_eV": -2.7}, "O 2p": {"electrons_per_atom": 5.1, "centre_eV": -1.41, "lower_mark_eV": -3.7, "upper_mark_eV": -0.4}}, "shares_within_0.3_eV_of_the_valence_band_top_percent": {"O 2p": 87, "Gd 4f": 8, "Ba 5d": 1, "the rest": 2}, "shares_within_0.3_eV_of_the_conduction_band_bottom_percent": {"O 2p": 44, "Bi 6s": 31, "Gd 5d": 13, "Ba 5d": 1, "Gd 4f": 1, "the rest": 11}, "shares_of_the_highest_filled_state_percent": {"O 2p": 84, "Gd 4f": 12, "Ba 5d": 1, "the rest": 3}, "shares_of_the_lowest_empty_state_percent": {"O 2p": 40, "Bi 6s": 32, "Gd 5d": 18, "Ba 5d": 1, "the rest": 9}}, "structure": {"cell": {"a": 10.566, "b": 6.105, "c": 6.147, "beta": 125.36}, "sites": [["Ba", "4i", 0.249, 0, 0.7449], ["Gd", "2a", 0, 0, 0], ["Bi", "2d", 0, 0.5, 0.5], ["O", "4i", 0.2597, 0, 0.1996], ["O", "8j", 0.0322, 0.2578, 0.2926]], "relaxed_in": "r²SCAN", "starting_structure": "a guess, made by putting other elements into another crystal's structure, and relaxing or resizing it with learned potentials"}, "ground_state": {"method": "r²SCAN", "program": "our DFT code", "energy_above_hull_meV_per_atom": 0, "magnetic_order": "antiferromagnetic", "kind_of_order_is_decided_in_this_method": false}, "notes_on_the_results": {"notes": ["The highest energy at which Ba 5p holds most of the states is −10.45 eV, and the next band begins 2.00 eV above that.", "The remaining notes are on the crystal's structure and ground state.", "The magnetic order is undecided, since the lowest states are too close to rank with confidence.", "The gap depends on the order: in r²SCAN and on the same k-points, another state, with a net moment of 7.0 μB per formula unit, has a gap that is 0.24 eV narrower."]}, "run_times": {"this_property": ["Our DFT code, r²SCAN single point with density of states, 2 runs (20 atoms, 75 k-points, 726-point k-mesh for the density of states, spin-polarised): 3.3 to 8.1 min each on 16 vCPUs (Intel Xeon).", "Of these, the runs added for the analysis of the shells (methods run: r²SCAN) used 52 vCPU-minutes.", "Of these, the runs added for the analysis of the band edges (methods run: r²SCAN) used 2.2 vCPU-hours.", "A calculation may also rest on runs that weren't added for it."]}}